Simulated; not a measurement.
{"formula": "RaB2O4", "space_group": "Pbcn", "property": "Bader charges", "method": {"name": "r²SCAN, with Bader's analysis of the density", "program": "our DFT code", "known_error": "In our tests on over 100 crystals, our DFT code's and VASP's mean charges of an element differed by 0.01 e in the median, and by about 0.3 e at most, in perchlorates, where our DFT code's match a calculation with all the electrons."}, "notes": ["A Bader charge is not an oxidation state: in a salt it's usually smaller, and in an alloy it also counts how the atoms share the space.", "Our own script averages the atoms' charges, and gives any maximum of the density on a bond between two like atoms of a non-metal or metalloid to those atoms.", "The values leave out spin–orbit coupling.", "The remaining notes are on the crystal's structure and ground state.", "Nearly all the compounds of Ra from which the hull is built are copies of like elements' compounds, so a missing competing phase is likelier than usual.", "The gap in r²SCAN is typically 20 to 30% too narrow, by our tests."], "caution": "The crystal's structure or ground state is in some doubt; see the notes after the results.", "structure": {"cell": {"a": 12.722, "b": 4.445, "c": 7.471}, "sites": [["Ra", "4c", 0, 0.2602, 0.25], ["B", "8d", 0.1973, 0.1716, 0.6122], ["O", "8d", 0.0987, 0.2588, 0.5857], ["O", "8d", 0.2156, 0.1411, 0.1299]], "relaxed_in": "r²SCAN", "starting_structure": "a guess, made by putting other elements into another crystal's structure, with its cell estimated from like compounds, by learned potentials and a fit to DFT's volumes"}, "values": {"mean_charges_e": {"Ra": 1.71, "B": 2.42, "O": -1.63}, "mean_basin_volumes_Å3": {"Ra": 28.8, "B": 1.8, "O": 18.3}}, "ground_state": {"method": "r²SCAN", "program": "our DFT code", "energy_above_hull_meV_per_atom": 23, "magnetic_order": "none"}, "notes_on_the_results": {"notes": ["The remaining notes are on the crystal's structure and ground state.", "The crystal lies 23 meV per atom above another structure of this formula, one built by analogy with a form of BaB₂O₄, in space group R-3c."]}, "run_times": {"this_property": ["Our DFT code, r²SCAN single point with Bader charges (28 atoms, 135 k-points): 41 s on 16 vCPUs (Intel Xeon)."]}}